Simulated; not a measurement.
{"formula": "Ba5TaN5", "space_group": "Pbcm", "property": "band gap", "method": {"name": "HSE06, without phonons or spin–orbit coupling, but for the values that name the coupling", "program": "dft", "known_error": "In our tests on 150 semiconductors to which it gave 1 to 4 eV, HSE06 missed the measured gap by 0.3 eV on average, and was up to about 1 eV too narrow in ionic ones."}, "notes": ["The change that spin–orbit coupling makes to the gap is from HSE06 made self-consistent with it.", "Coordinates of k are in the reciprocal axes of the conventional cell."], "values": {"band_gap_eV": 1.91, "gap_type": "indirect", "valence_top_at": "zone-boundary point k = (0.5, 0, 0)", "conduction_bottom_at": "Γ", "least_direct_gap_eV": 2.07, "least_direct_gap_at": "Γ", "band_gap_with_spin_orbit_eV": 1.9, "least_direct_gap_with_spin_orbit_eV": 2.06}, "structure": {"cell": {"a": 6.751, "b": 18.859, "c": 7.675}, "sites": [["Ba", "4c", 0.0369, 0.25, 0], ["Ba", "4d", 0.1923, 0.0787, 0.25], ["Ba", "4d", 0.5073, 0.7338, 0.25], ["Ba", "8e", 0.2777, 0.5731, 0.0078], ["Ta", "4d", 0.2844, 0.4089, 0.25], ["N", "4d", 0.0217, 0.4549, 0.25], ["N", "4d", 0.1578, 0.6826, 0.25], ["N", "4d", 0.4803, 0.4849, 0.25], ["N", "8e", 0.3454, 0.149, 0.5423]], "relaxed_in": "r²SCAN", "starting_structure": "a guess, made by putting other elements into a known structure and scaling its cell"}, "ground_state": {"method": "r²SCAN", "program": "dft", "energy_above_hull_meV_per_atom": 0, "band_gap_eV": 1.36, "band_gap_with_spin_orbit_eV": 1.35, "magnetic_order": "none"}, "run_times": {"this_property": ["HSE06 single point with band energies, 2 runs (44 atoms): 39 s (9 k-points, bands at 2 k-points) and 55 s (8 k-points, bands at 4 k-points) on 32 vCPUs (Intel Xeon).", "HSE06+SOC single point with band energies (44 atoms, 9 k-points, bands at 2 k-points): 9.5 min on 32 vCPUs (Intel Xeon).", "Together these used 5.9 vCPU-hours."]}}